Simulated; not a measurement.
{"property": "binding of a point defect to a dislocation", "host": "Ru", "host_structure": "hcp", "dislocation": "prismatic ⟨a⟩ edge dislocation", "burgers_vector": "1/3⟨11-20⟩, 2.69 Å long", "line": "[0001]", "glide_plane": "{1-100}", "defect": "Re in place of Ru", "series": ["Substitutes for Ru, and its vacancy, at the prismatic ⟨a⟩ edge dislocation in Ru, by defect", "Re in place of Ru at the dislocations of Ru, by dislocation", "Substitutional Re at the prismatic ⟨a⟩ edge dislocation in hcp elements, by host"], "definition": "The defect's energy in the perfect crystal less that at its best place found at the core, each over the same cell without it, so that a positive value means attraction. The defect is defined by the atoms added and removed, and may take any shape.", "cell": "A periodic cell of 648 atoms, 8.5 Å long along the line, has two straight dislocations of opposite sign. Each lies 21 Å from the nearest other, and the cell was strained to cancel its mean normal stresses across the line, which leaves shear stresses of up to 0.3 GPa. Like dislocations repeat every 37 Å on a glide plane, which makes a split or spread core narrower than a lone one. One dislocation takes the defect.", "method": "Plane-wave PAW DFT in our DFT code, at 0 K, with no vibrations or spin–orbit coupling. Every run has a cutoff of 330 eV (the middle of its fade, and below the program's default for many elements), with our DFT code's larger frozen core for Ru, and Gaussian smearing of 0.25 eV. PBEsol relaxed the structures, at its own lattice. The values in r²SCAN and RPBE are single points on those, scaled to each one's own volume. Each supercell's energy follows our DFT code's search for lower electronic states, magnetic ones included. The reference is a perfect supercell of 256 atoms with the same length along the line. Forces are under 0.02 eV/Å, with the atoms over 11 Å across the line from the defect held, on a 1×1×2 k-mesh that is shifted by a quarter step. Half-shifted meshes of 2×2×7 and 3×3×7 in the two cells, run from the same moments with no new search, change PBEsol's binding by -0.03 eV, which is added to each method's value. They also decide between places within 0.08 eV.", "search": "At the core the learned potential PET-MAD made 47 relaxations, from unlike sites and from random leaps. DFT relaxed 6 structures: the lowest of those and some sites picked for their strain or bonding. The perfect crystal was searched likewise, with 1 in DFT.", "known_errors": "This kind of calculation narrowly missed its check against measurements. r²SCAN gave 9 of 13 bindings within a factor of 1.5 (median error 18%), while H in Al, N in Fe, O in Ta and Ag in Al were 36 to 70% too weak. Differences between like cases had 13 of 16 signs right, but a median error of 53%, where 50% was allowed. That covers only the hosts Al, Fe, Ni, Cu, Ag, Ta and W. In a test with embedded-atom potentials, this cell bound a vacancy 27% more strongly in Mg and 57% more strongly in Zr than a cell over twice as wide. In 5 DFT repeats, a line at least half as long again changed the binding by 0.015 eV (3%) on average. In 11 random cases, a search twice as wide and from another seed changed none by over 0.03 eV (3%). On nine bindings in Al, Cu, Mo and W, eight of them in smaller cells, r²SCAN in VASP differed by 0.012 eV (2%) on average, and by at most 0.035 eV (9%). On 27 in Al, Nb and Ta it differed by 0.029 eV (4%) on average, and most for Fe, whose moments differed too: by 0.12 eV (14%) in Ta, and by 0.23 eV in Nb, where our DFT code found no binding. In 58 tests of r²SCAN, PBEsol and RPBE on small cells, these settings gave forces within 0.5% of those at 600 eV with the default cores.", "binding_energy_eV": {"PBEsol": 0.19, "r²SCAN": 0.18, "RPBE": 0.14}, "agreement": "All find attraction. They span 0.05 eV, or 29% of their mean size.", "by_place": {"about": "PBEsol's binding at each unlike place that it relaxed, on the relaxations' mesh, plus the finer meshes' change of the best place's binding. So the other rows can be 0.1 eV off.", "columns": ["x from the core's middle (Å)", "y", "the clean site's volume (% over the crystal's)", "nearest atoms", "binding (eV)"], "rows": [[0.6, 3.4, 9.2, "12 Ru at 2.55–3.10 Å", 0.19], [-0.9, 5.7, 7.0, "12 Ru at 2.66–2.88 Å", 0.14], [0.7, 2.1, 11.1, "10 Ru at 2.48–2.93 Å", 0.1], [16.1, 0.2, 0.0, "12 Ru at 2.63–2.70 Å", 0.01, "between the dislocations"], [-1.1, 1.2, 21.2, "12 Ru at 2.57–3.05 Å", -0.1], [0.5, -3.6, -5.0, "12 Ru at 2.59–2.66 Å", -0.15]]}, "structures_in_PBEsol": {"about": "Of the main states. Atoms are given in Å from the guest, with z along the line, and at the core y normal to {1-100}. The crystal's nearest neighbours are 2.66 Å apart. A Löwdin charge depends on its basis, and suits only a comparison of the two places.", "clean_core": {"atoms_unlike_the_crystal's_by_common_neighbour_analysis_in_4.25_ang_of_line": {"bcc": 1, "other": 9}}, "at_the_core": {"ang_from_the_core's_middle": 3.4, "side": "away from the extra half-plane (stretched)", "clean_site's_Voronoi_volume_percent_over_the_crystal's": 9.2, "nearest_atoms": "12 Ru at 2.55–3.10 Å", "ang_off_its_site": 0.02, "host_atoms_that_moved_over_0.3_bonds": 0, "Lowdin_charge_e": 0.24, "moment_added_to_the_cell_muB": 0.0, "atoms": ["Re 0.00 0.00 0.00", "Ru 0.10 -1.39 2.13", "Ru 0.09 -1.40 -2.13", "Ru 1.43 0.87 -2.12", "Ru 1.43 0.87 2.12", "Ru -1.53 0.74 -2.12", "Ru -1.53 0.74 2.13", "Ru 1.32 2.42 0.00", "Ru -1.72 -2.16 0.00", "Ru -1.49 2.35 0.00", "Ru 1.73 -2.17 0.00", "Ru 2.92 0.20 0.00", "Ru -3.10 0.11 0.00", "Ru -0.10 3.13 -2.12", "Ru -0.10 3.13 2.12", "Ru 3.05 -1.30 2.12", "Ru 3.05 -1.30 -2.12"]}, "in_the_perfect_crystal": {"nearest_atoms": "12 Ru at 2.63–2.70 Å", "ang_off_its_site": 0.0, "host_atoms_that_moved_over_0.3_bonds": 0, "Lowdin_charge_e": 0.23, "moment_added_to_the_cell_muB": 0.0, "atoms": ["Re 0.00 0.00 0.00", "Ru -1.34 -0.78 2.12", "Ru -1.34 -0.78 -2.12", "Ru 0.01 1.56 2.12", "Ru 1.35 -0.78 2.12", "Ru 0.00 1.56 -2.12", "Ru 1.35 -0.78 -2.12", "Ru -1.35 2.33 0.00", "Ru 1.34 -2.34 0.00", "Ru -2.69 0.01 0.00", "Ru -1.34 -2.34 0.00", "Ru 2.70 0.01 0.00", "Ru 1.35 2.33 0.00", "Ru -2.69 1.56 -2.12", "Ru 0.00 -3.11 2.12", "Ru -2.69 1.56 2.13", "Ru 0.00 -3.11 -2.12", "Ru 2.70 1.56 2.12", "Ru 2.70 1.56 -2.13"]}}, "run_times": ["PBEsol relaxation of the host alone in the dipole's cell, with a search for lower electronic states, in our DFT code (648 atoms): 195 s on one H200.", "a search of a defect's sites and shapes, with the learned potential PET-MAD, 2 runs (256 to 648 atoms): 99 to 298 s each on 16 vCPUs (AMD EPYC, Intel Xeon).", "PBEsol relaxation of the defect in the dipole's cell, with a search for lower electronic states, in our DFT code, 4 runs (648 atoms): 142 to 150 s each on one H200.", "PBEsol relaxation of the defect in the dipole's cell, with a search for lower electronic states, in our DFT code, 2 runs (648 atoms): 163 to 173 s each on one H100.", "PBEsol single point of the host alone in the dipole's cell, on a finer mesh, in our DFT code (648 atoms): 81 s on one H200.", "PBEsol single point of the defect in the dipole's cell, on a finer mesh, in our DFT code, 2 runs (648 atoms): 77 to 84 s each on one H200.", "r²SCAN single point of the defect in the dipole's cell, with a search for lower electronic states, in our DFT code (648 atoms): 260 s on one H200.", "r²SCAN single point of the host alone in the dipole's cell, with a search for lower electronic states, in our DFT code (648 atoms): 259 s on one H200.", "RPBE single point of the defect in the dipole's cell, with a search for lower electronic states, in our DFT code (648 atoms): 146 s on one H100.", "RPBE single point of the host alone in the dipole's cell, with a search for lower electronic states, in our DFT code (648 atoms): 136 s on one H200.", "PBEsol relaxation of the host alone in the perfect supercell, with a search for lower electronic states, in our DFT code (256 atoms): 602 s on 16 vCPUs (AMD EPYC).", "PBEsol relaxation of the defect in the perfect supercell, with a search for lower electronic states, in our DFT code (256 atoms): 913 s on 16 vCPUs (AMD EPYC).", "PBEsol single point of the host alone in the perfect supercell, on a finer mesh, in our DFT code (256 atoms): 25 s on one H200.", "PBEsol single point of the defect in the perfect supercell, on a finer mesh, in our DFT code (256 atoms): 26 s on one H200.", "r²SCAN single point of the defect in the perfect supercell, with a search for lower electronic states, in our DFT code (256 atoms): 1,436 s on 16 vCPUs (AMD EPYC).", "r²SCAN single point of the host alone in the perfect supercell, with a search for lower electronic states, in our DFT code (256 atoms): 907 s on 16 vCPUs (AMD EPYC).", "RPBE single point of the defect in the perfect supercell, with a search for lower electronic states, in our DFT code (256 atoms): 960 s on 16 vCPUs (AMD EPYC).", "RPBE single point of the host alone in the perfect supercell, with a search for lower electronic states, in our DFT code (256 atoms): 582 s on 16 vCPUs (AMD EPYC)."]}